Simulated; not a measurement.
{"formula": "Gd2Re2C3", "space_group": "C2/m", "property": "plasma frequency and Fermi velocity", "method": {"name": "r²SCAN", "program": "The DFT code and BoltzTraP2 26.3.1", "known_error": "In our tests on 28 metals, its plasma frequencies missed the measured ones by 13% in the median and were mostly too high, most of all in the magnets Fe and FeSn, at 1.7 and 2.6 times the measured."}, "notes": ["BoltzTraP2 interpolated the bands from 2166 irreducible k-points. The sums over the Fermi surface are at 300 K, without spin–orbit coupling. The plasma frequency is Drude's, unscreened. All electrons are taken to have one mean free path λ, which isn't calculated. Correlations that make electrons heavier are left out.", "These are the figures of the magnetic order that is given, and can change much with that order.", "The remaining notes are on the crystal's structure and ground state.", "r²SCAN can choose the wrong magnetic order in a metal."], "values": {"plasma_frequency_eV": 2.59, "rms_fermi_velocity_1e5_m_per_s": 3.17, "resistivity_times_mean_free_path_1e-16_ohm_m2": 27.2, "lowest_plasma_frequency_eV": 1.81, "highest_plasma_frequency_eV": 3.32, "resistivity_times_mean_free_path_along_best_axis_1e-16_ohm_m2": 20.1, "resistivity_times_mean_free_path_along_worst_axis_1e-16_ohm_m2": 42.2}, "structure": {"cell": {"a": 11.878, "b": 3.31, "c": 5.734, "beta": 115.34}, "sites": [["Gd", "4i", 0.3924, 0, 0.1885], ["Re", "4i", 0.1579, 0, 0.3204], ["C", "2a", 0, 0, 0], ["C", "4i", 0.2498, 0, 0.7308]], "relaxed_in": "r²SCAN", "starting_structure": "a guess, made by putting other elements into another crystal's structure, and relaxing or resizing it with learned potentials"}, "ground_state": {"method": "r²SCAN", "program": "dft", "energy_above_hull_meV_per_atom": 0, "magnetic_order": "antiferromagnetic"}, "notes_on_the_results": {"notes": ["The plasma frequency is 3.32 eV at 30° from the normal to the ab plane, 2.41 along b and 1.81 at 10° from [10−1], with a root mean square of 2.59. On their own k-mesh, these sums have 0.37 states per eV and atom at the Fermi level.", "The resistivity times λ is 20.1 × 10⁻¹⁶ Ω m² at 26° from the normal to the ab plane, 27.1 along b and 42.2 at 6° from [10−1], with a harmonic mean of 27.2."]}, "run_times": {"this_property": ["r²SCAN single point with band energies, 12 runs (14 atoms, 512 k-points, spin-polarised): from 19 s (bands at 114 k-points) to 41 s (bands at 433 k-points) on 16 vCPUs (AMD EPYC), summing to 6.8 min.", "BoltzTraP2, band interpolation and Boltzmann transport, 4 runs (14 atoms, 12 bands): from 4 s (313 irreducible k-points) to 28 s (2,166 irreducible k-points) on 4 vCPUs (AMD EPYC), summing to 45 s.", "Together these used 1.9 vCPU-hours."]}}